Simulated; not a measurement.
{"material": "Fm-3m Mg₂Sn(111) on R3m InSe(0001)", "family": "junctions of semiconductors and insulators", "design": {"substrate": "InSe R3m", "film": "Mg2Sn", "fit": 1}, "method": "One abrupt interface between two stoichiometric slabs in vacuum, at 0 K, with the film strained to the substrate. Indices are on the axes of each space group's standard setting. Each crystal was relaxed beforehand in r²SCAN+rVV10 in VASP. The learned potential PET-MAD ranked its faces and endings, and with D3 chose the arrangement, and but for magnetic metals and some other magnets set the film's thinning and inner displacements and each slab's far face, which DFT holds as they are. r²SCAN+rVV10 in our DFT code (PAW, 480 eV, dipole correction) relaxed up to 6 Å on each side of the interface, and the same atoms of each slab alone, for up to three pairs of endings. The values are those of the pair with the highest work of separation less the cost of its two cuts, which is the potential's less what the bare slabs gain in DFT. Band edges are those of the unstrained bulk crystals in HSE06, plus any spin–orbit shift from r²SCAN in VASP, lined up by the atoms' potentials in each slab's middle, and followed to the interface along any field there.", "check_against_measurements": {"summary": "The valence offsets were compared with published measurements on 103 pairs, whatever face was measured, and the conduction offsets on 40, many of them derived from measured gaps. They were 0.91 and 0.93 eV off (root mean square). Half of the valence offsets were within 0.38 eV, but 19 missed by over 1 eV, and the worst by 3.9 eV. Sorted afterwards, those with a face that is said to be made neutral by a partly filled plane, or with a warning of a field, did no better than predicting no change, and those with a gap of over 6 eV were about 1.2 eV off. The work and the dipole are unchecked. About a fifth of the library was added after this comparison: most of its magnets, ordered alloys and semimetals, every crystal of over 24 atoms, and those with Pr, Nd or a noble gas.", "properties": {"valence offset": {"bar": "missed, with a mean error in a change of 0.92 eV, against a bar of 0.35 and 1.76 for predicting no change", "least_change_taken_as_resolved": "0.95 eV"}, "conduction offset": {"bar": "missed, with a mean error in a change of 0.70 eV, against a bar of 0.35 and 1.42 for predicting no change", "least_change_taken_as_resolved": "0.95 eV"}}}, "known_limit": "Our DFT code often warns that a k-mesh, which is shifted off Γ, lacks the crystal's symmetry. For 107 bulk crystals with that warning, the HSE06 gaps were within 0.1 eV of VASP's. Its effect on the slabs is untested.", "warnings": ["Nothing tests how far the two crystals would react in time, or whether this interface could be grown. Other faces, endings or oxygen contents can give very different values."], "caution": "Some of these results are doubtful; see the notes after them.", "substrate": {"formula": "InSe", "space_group": "R3m", "lattice_lengths_A": [4.022, 4.022, 25.297], "face": "(0001)", "cells_in_the_ending": 1, "outer_planes_before_relaxing": "Se, In at 1.3 Å", "on_the_relaxed_bare_face": "each element's outermost atom lies at a depth of 0.0 Å for Se and 1.3 Å for In", "hse06_gap_eV": 1.12, "r2scan_rvv10_gap_without_spin_orbit_coupling_eV": 0.8, "spin_orbit_coupling_included": true, "bare_ionisation_energy_eV": 5.68, "bare_electron_affinity_eV": 4.56}, "film": {"formula": "Mg2Sn", "space_group": "Fm-3m", "lattice_lengths_A": [6.737, 6.737, 6.737], "face": "(111)", "cells_in_the_ending": 1, "outer_planes_before_relaxing": "Mg, Sn at 1.0 Å, Mg at 1.9 Å", "on_the_relaxed_bare_face": "each element's outermost atom lies at a depth of 0.0 Å for Mg and 0.7 Å for Sn", "note": "The lattice lengths are the unstrained crystal's, and the bare levels the strained film's.", "hse06_gap_eV": 0.04, "r2scan_rvv10_gap_without_spin_orbit_coupling_eV": 0.2, "spin_orbit_coupling_included": true, "bare_ionisation_energy_eV": 2.97, "bare_electron_affinity_eV": 2.93}, "fit": "3 cells of Mg₂Sn(111) on 4 of InSe(0001), with [11-2] along [1-210], in 56.0 Å² and 102 atoms; the film is strained by −2.5% and −2.5% in the plane and +1.3% along its normal", "values": {"valence_offset_eV": 1.59, "conduction_offset_eV": 0.51, "work_of_separation_J_per_m2": 0.41, "shortest_distance_across_A": 2.89, "interface_dipole_eV": -1.11, "alignment": "a broken gap (type III), with the lower conduction edge in InSe and the higher valence edge in Mg₂Sn"}, "standard_errors": {"valence_offset_eV": 0.2, "conduction_offset_eV": 0.2, "interface_dipole_eV": 0.2}, "definitions": {"valence_offset_eV": "The film's valence edge less the substrate's.", "conduction_offset_eV": "The film's conduction edge less the substrate's.", "work_of_separation_J_per_m2": "The energy to part the interface into two relaxed slabs, with the film still strained.", "shortest_distance_across_A": "The shortest distance between an atom of the substrate and one of the film.", "interface_dipole_eV": "How far joining raises the film's levels against the substrate's, from where a common vacuum level puts them.", "standard_errors": "Rough allowances for tied endings, a field in a slab, charge in r²SCAN's bands or a semimetal's gap on the k-mesh. They aren't statistical, and leave out the method's own error."}, "search": ["the learned potential PET-MAD, with D3's dispersion, relaxed 32 placings, and has a work of separation of 0.55 J/m² for this one", "InSe ends, before relaxing and in one cell of its face, in Se, In at 1.3 Å", "Mg₂Sn ends, before relaxing and in one cell of its face, in Mg, Sn at 1.0 Å, Mg at 1.9 Å"], "other_endings": [], "bonding": "shortest distance across 2.89 Å (Mg–Se, the film's atom first); contacts within 1.17 times their covalent radii and 0.7 Å of both atoms' shortest: Mg–Se 5.4 per nm² at 2.89–2.93 Å", "structure": {"cell_A": [[8.044, 0.0, 0.0], [-4.022, 6.966, 0.0], [0.0, 0.0, 60.48]], "symbols": "Se In In Se Se In In Se Se In In Se Se In In Se Se In In Se Se In In Se Se In In Se Se In In Se Se In In Se Se In In Se Se In In Se Se In In Se Mg Sn Mg Mg Sn Mg Mg Sn Mg Mg Sn Mg Mg Sn Mg Mg Sn Mg Mg Sn Mg Mg Sn Mg Mg Sn Mg Mg Sn Mg Mg Sn Mg Mg Sn Mg Mg Sn Mg Mg Sn Mg Mg Sn Mg Mg Sn Mg Mg Sn Mg Mg Sn Mg", "substrate_atoms": 48, "positions_from_the_learned_potential_A": [[2.02, 3.49, 7.06], [0.0, 2.33, 8.33], [-0.0, 2.32, 11.13], [4.02, 0.0, 12.4], [-0.0, 2.32, 15.5], [2.01, 1.16, 16.77], [2.01, 1.16, 19.56], [0.0, 2.32, 20.83], [2.01, 1.16, 23.94], [0.01, 0.0, 25.18], [5.97, 3.41, 28.0], [2.11, 1.28, 29.32], [4.03, 0.01, 7.06], [-2.01, 5.81, 8.33], [-2.01, 5.81, 11.13], [2.01, 3.48, 12.4], [-2.01, 5.81, 15.5], [0.0, 4.64, 16.77], [0.0, 4.64, 19.56], [-2.01, 5.81, 20.83], [-0.0, 4.64, 23.94], [6.03, 3.48, 25.18], [-3.89, 6.9, 28.0], [-0.12, 4.62, 29.32], [-2.01, 3.49, 7.06], [4.03, 2.33, 8.33], [4.02, 2.32, 11.13], [8.04, 0.0, 12.4], [4.02, 2.32, 15.5], [6.03, 1.16, 16.77], [6.03, 1.16, 19.56], [4.02, 2.32, 20.83], [6.03, 1.16, 23.94], [4.02, 0.0, 25.18], [2.03, 3.58, 28.0], [6.14, 1.02, 29.32], [0.0, 0.01, 7.06], [2.02, 5.81, 8.33], [2.01, 5.81, 11.13], [6.03, 3.48, 12.4], [2.01, 5.81, 15.5], [4.02, 4.64, 16.77], [4.02, 4.64, 19.56], [2.01, 5.81, 20.83], [4.02, 4.64, 23.94], [2.0, 3.49, 25.18], [0.03, 6.95, 28.0], [4.05, 4.63, 29.39], [1.35, 4.66, 53.42], [-1.33, 4.66, 52.68], [0.01, 2.33, 51.59], [-1.32, 4.66, 49.71], [0.02, 2.33, 48.69], [1.36, 4.66, 47.69], [0.02, 2.33, 45.75], [1.36, 4.66, 44.75], [-1.32, 4.66, 43.75], [1.36, 4.66, 41.81], [-1.32, 4.66, 40.81], [0.02, 2.33, 39.81], [-1.32, 4.66, 37.87], [0.02, 2.33, 36.87], [1.37, 4.66, 35.8], [0.02, 2.33, 33.87], [1.4, 4.65, 32.89], [-1.27, 4.66, 31.89], [1.35, 0.01, 53.42], [6.72, 0.01, 52.68], [4.04, 4.65, 51.59], [6.72, 0.01, 49.71], [4.04, 4.66, 48.69], [1.36, 0.01, 47.69], [4.04, 4.66, 45.75], [1.36, 0.01, 44.75], [6.72, 0.01, 43.75], [1.36, 0.01, 41.81], [6.72, 0.01, 40.81], [4.04, 4.66, 39.81], [6.72, 0.01, 37.87], [4.04, 4.66, 36.87], [1.35, 0.01, 35.8], [4.04, 4.66, 33.92], [-2.68, 6.95, 32.9], [6.7, 0.05, 31.88], [5.38, 2.33, 53.42], [2.69, 2.33, 52.68], [4.04, 0.01, 51.59], [2.7, 2.33, 49.71], [4.04, 0.01, 48.69], [5.38, 2.33, 47.69], [4.04, 0.01, 45.75], [5.38, 2.33, 44.75], [2.7, 2.33, 43.75], [5.38, 2.33, 41.81], [2.7, 2.33, 40.81], [4.04, 0.01, 39.81], [2.7, 2.33, 37.87], [4.04, 0.01, 36.87], [5.38, 2.34, 35.8], [4.04, 0.01, 33.88], [5.37, 2.36, 32.9], [2.69, 2.29, 31.88]], "relaxed_positions_A": [[2.02, 3.49, 7.06], [0.0, 2.33, 8.33], [0.0, 2.32, 11.13], [4.02, 0.0, 12.4], [0.0, 2.32, 15.5], [2.01, 1.16, 16.77], [2.01, 1.16, 19.56], [0.0, 2.32, 20.83], [2.01, 1.16, 23.94], [0.0, -0.0, 25.2], [6.02, 3.42, 27.99], [2.12, 1.25, 29.31], [4.03, 0.01, 7.06], [-2.01, 5.81, 8.33], [-2.01, 5.81, 11.13], [2.01, 3.48, 12.4], [-2.01, 5.81, 15.5], [0.0, 4.64, 16.77], [0.0, 4.64, 19.56], [-2.01, 5.81, 20.83], [0.0, 4.64, 23.94], [6.02, 3.48, 25.19], [-3.85, 6.87, 27.99], [-0.06, 4.63, 29.29], [-2.01, 3.49, 7.06], [4.03, 2.33, 8.33], [4.02, 2.32, 11.13], [8.04, 0.0, 12.4], [4.02, 2.32, 15.5], [6.03, 1.16, 16.77], [6.03, 1.16, 19.56], [4.02, 2.32, 20.83], [6.03, 1.16, 23.94], [4.02, 0.0, 25.2], [2.04, 3.54, 27.98], [6.17, 1.04, 29.26], [0.0, 0.01, 7.06], [2.02, 5.81, 8.33], [2.01, 5.81, 11.13], [6.03, 3.48, 12.4], [2.01, 5.81, 15.5], [4.02, 4.64, 16.77], [4.02, 4.64, 19.56], [2.01, 5.81, 20.83], [4.02, 4.64, 23.94], [2.01, 3.49, 25.19], [0.05, 6.95, 27.99], [4.06, 4.59, 29.35], [1.37, 4.67, 53.39], [-1.31, 4.66, 52.66], [0.03, 2.34, 51.56], [-1.3, 4.66, 49.69], [0.03, 2.34, 48.66], [1.37, 4.66, 47.66], [0.03, 2.34, 45.72], [1.37, 4.67, 44.72], [-1.31, 4.66, 43.72], [1.37, 4.67, 41.79], [-1.31, 4.67, 40.78], [0.03, 2.34, 39.78], [-1.31, 4.67, 37.85], [0.03, 2.34, 36.84], [1.38, 4.67, 35.8], [0.03, 2.33, 33.88], [1.41, 4.66, 32.86], [-1.27, 4.66, 31.96], [1.37, 0.02, 53.39], [6.73, 0.02, 52.66], [4.05, 4.66, 51.56], [6.74, 0.02, 49.69], [4.06, 4.67, 48.66], [1.37, 0.02, 47.66], [4.06, 4.67, 45.72], [1.37, 0.02, 44.72], [6.74, 0.02, 43.72], [1.37, 0.02, 41.79], [6.74, 0.02, 40.78], [4.06, 4.66, 39.78], [6.74, 0.02, 37.85], [4.06, 4.67, 36.84], [1.37, 0.02, 35.79], [4.05, 4.65, 33.92], [-2.67, 6.95, 32.85], [6.71, 0.06, 31.94], [5.39, 2.34, 53.39], [2.71, 2.34, 52.66], [4.05, 0.02, 51.56], [2.72, 2.34, 49.69], [4.06, 0.02, 48.66], [5.4, 2.34, 47.66], [4.06, 0.02, 45.72], [5.4, 2.34, 44.72], [2.71, 2.34, 43.72], [5.4, 2.34, 41.79], [2.72, 2.34, 40.78], [4.06, 0.02, 39.78], [2.71, 2.34, 37.85], [4.06, 0.02, 36.84], [5.4, 2.35, 35.8], [4.05, 0.01, 33.88], [5.38, 2.36, 32.87], [2.71, 2.31, 31.94]], "largest_force_eV_per_A": 0.014}, "notes_on_the_results": {"warnings": ["The slab of InSe carries a field, by which its levels are put 0.13 eV lower at the interface than in its middle. The values are less sure for that.", "r²SCAN all but closes Mg₂Sn's gap, so its edges are less sure.", "In r²SCAN's narrower gaps the two crystals' bands overlap, so charge that passes between them may make the offsets too small."]}, "run_times": ["structure search with the learned potential PET-MAD and D3 (102 atoms): 123 s on 16 vCPUs (AMD EPYC).", "r²SCAN+rVV10 potentials and edges of a bulk crystal in our DFT code, 2 runs (3 to 4 atoms): 4 to 8 s each on 16 vCPUs (AMD EPYC, Intel Xeon).", "HSE06 band edges of a bulk crystal in our DFT code, 2 runs (3 to 4 atoms): 6 to 13 s each on 16 vCPUs (AMD EPYC).", "r²SCAN+rVV10 relaxation of a slab in our DFT code, 3 runs (48 to 102 atoms): 26 to 461 s each on 16 vCPUs (AMD EPYC, Intel Xeon).", "r²SCAN+rVV10 single point of a slab in our DFT code, 3 runs (48 to 102 atoms): 49 to 185 s each on 16 vCPUs (AMD EPYC)."]}